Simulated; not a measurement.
{"material": "Fddd TiGe₂(010) on P6₃/mmc MoS₂(0001)", "family": "metals on semiconductors and insulators", "design": {"substrate": "MoS2", "film": "TiGe2", "fit": 1}, "method": "One abrupt interface between two stoichiometric slabs in vacuum, at 0 K, with the film strained to the substrate. Indices are on the axes of each space group's standard setting. Each crystal was relaxed beforehand in r²SCAN+rVV10 in VASP. The learned potential PET-MAD ranked its faces and endings, and with D3 chose the arrangement, and but for magnetic metals and some other magnets set the film's thinning and inner displacements and each slab's far face, which DFT holds as they are. r²SCAN+rVV10 in our DFT code (PAW, 480 eV, dipole correction) relaxed up to 6 Å on each side of the interface, and the same atoms of each slab alone, for up to three pairs of endings. The values are those of the pair with the highest work of separation less the cost of its two cuts, which is the potential's less what the bare slabs gain in DFT. Band edges are those of the unstrained bulk crystals in HSE06, plus any spin–orbit shift from r²SCAN in VASP, lined up by the atoms' potentials in each slab's middle, and followed to the interface along any field there.", "check_against_measurements": {"summary": "The barriers were compared with published measurements on 249 pairs, whatever face was measured and with a pair's two barriers related by its measured gap, and were 0.45 eV off for electrons and 0.53 for holes (root mean square), with the largest misses on wide gaps. Their differences between two substrates under one metal beat predicting none, though for electrons only narrowly without the gaps of over 5 eV, but those between two metals on one substrate didn't: they were 0.44 eV off against 0.38, though 70% of those measured at 0.2 eV or more had the right sign. The works were compared with those of 62 pairs, mostly from liquid drops on ceramics or glass and then raised by 28% (the median by which the solid metals' calculated surface energies exceed their liquids' measured surface tensions), and were 0.76 J/m² too high on average, most of all on nitrides, SiC and diamond, and their differences were worse than predicting none (1.04 against 0.54 J/m²). The dipole is unchecked. Where two metals' barriers were calculated to differ by 0.65 eV or more, the measured difference was typically a third of that, so a ranking of metals is the calculation's, and may not hold in real contacts. The 25 electron barriers that were calculated at 0.6 eV or less, with 1.5 eV or more for holes, were 0.5 eV too low on average. About a fifth of the library was added after this comparison: most of its magnets, ordered alloys and semimetals, every crystal of over 24 atoms, and those with Pr, Nd or a noble gas. Eleven electron barriers with those metals, seven of them Cr's, were then 0.77 eV off, or 0.43 without Cr on BN, which was 2.2 eV too low. Three more were stopped unfinished.", "properties": {"electron barrier": {"bar": "missed, with an error in a change of substrate of 0.63 eV, against a bar of 0.40 and 1.31 for predicting no change", "least_change_taken_as_resolved": "0.65 eV"}, "hole barrier": {"bar": "missed, with an error in a change of substrate of 0.80 eV, against a bar of 0.40 and 1.71 for predicting no change", "least_change_taken_as_resolved": "0.8 eV"}}, "failed": {"a barrier's change between two metals on one substrate": "an error of 0.44 eV, against a bar of 0.40 and 0.38 for predicting no change", "work of separation": "an error in a change of 1.04 J/m², against a bar of 0.45 and 0.54 for predicting no change"}}, "known_limit": "Against measurements of liquid metals on crystals with a gap, this method's works of separation did worse than predicting no change. They are those of ideal, clean faces, and can be many times the measured ones, above all on diamond, SiC and nitrides.", "warnings": ["Nothing tests how far the two crystals would react in time, or whether this interface could be grown. Other faces, endings or oxygen contents can give very different values."], "substrate": {"formula": "MoS2", "space_group": "P6_3/mmc", "lattice_lengths_A": [3.175, 3.175, 12.402], "face": "(0001)", "cells_in_the_ending": 1, "outer_planes_before_relaxing": "S, Mo at 1.6 Å", "on_the_relaxed_bare_face": "each element's outermost atom lies at a depth of 0.0 Å for S and 1.6 Å for Mo", "hse06_gap_eV": 1.45, "r2scan_rvv10_gap_without_spin_orbit_coupling_eV": 1.01, "spin_orbit_coupling_included": true, "bare_ionisation_energy_eV": 5.73, "bare_electron_affinity_eV": 4.29}, "film": {"formula": "TiGe2", "space_group": "Fddd", "lattice_lengths_A": [5.016, 8.589, 8.74], "face": "(010)", "cells_in_the_ending": 1, "outer_planes_before_relaxing": "Ge, Ti at 0.7 Å, Ge at 1.4 Å, Ge at 2.1 Å", "on_the_relaxed_bare_face": "each element's outermost atom lies at a depth of 0.0 Å for Ge and 0.8 Å for Ti", "note": "The lattice lengths are the unstrained crystal's, and the bare levels the strained film's.", "bare_work_function_eV": 4.67}, "fit": "3 cells of TiGe₂(010) on 7 of MoS₂(0001), with [301] along [5-4-10], in 61.1 Å² and 138 atoms; the film is strained by −3.3% and −3.9% in the plane and +2.0% along its normal", "values": {"electron_barrier_eV": 0.42, "hole_barrier_eV": 1.03, "work_of_separation_J_per_m2": 0.37, "shortest_distance_across_A": 2.88, "interface_dipole_eV": -0.04}, "standard_errors": {}, "definitions": {"electron_barrier_eV": "The substrate's conduction edge less the Fermi level.", "hole_barrier_eV": "The Fermi level less the substrate's valence edge.", "work_of_separation_J_per_m2": "The energy to part the interface into two relaxed slabs, with the film still strained.", "shortest_distance_across_A": "The shortest distance between an atom of the substrate and one of the film.", "interface_dipole_eV": "How far joining raises the film's levels against the substrate's, from where a common vacuum level puts them."}, "search": ["the learned potential PET-MAD, with D3's dispersion, relaxed 32 placings, and has a work of separation of 0.60 J/m² for this one", "MoS₂ ends, before relaxing and in one cell of its face, in S, Mo at 1.6 Å", "TiGe₂ ends, before relaxing and in one cell of its face, in Ge, Ti at 0.7 Å, Ge at 1.4 Å, Ge at 2.1 Å"], "other_endings": [], "bonding": "shortest distance across 2.88 Å (Ge–S, the film's atom first); contacts within 1.17 times their covalent radii and 0.7 Å of both atoms' shortest: none", "structure": {"cell_A": [[-1.587, 8.248, 0.0], [-6.35, -5.499, 0.0], [0.0, 0.0, 50.4]], "symbols": "S Mo S S Mo S S Mo S S Mo S S Mo S S Mo S S Mo S S Mo S S Mo S S Mo S S Mo S S Mo S S Mo S S Mo S S Mo S S Mo S S Mo S S Mo S S Mo S S Mo S S Mo S S Mo S S Mo S S Mo S S Mo S S Mo S S Mo S S Mo S Ge Ti Ge Ge Ti Ge Ge Ti Ge Ge Ti Ge Ge Ti Ge Ge Ti Ge Ge Ti Ge Ge Ti Ge Ge Ti Ge Ge Ti Ge Ge Ti Ge Ge Ti Ge Ge Ti Ge Ge Ti Ge Ge Ti Ge Ge Ti Ge Ge Ti Ge Ge Ti Ge", "substrate_atoms": 84, "positions_from_the_learned_potential_A": [[-3.18, -1.83, 7.1], [-4.76, -0.92, 8.65], [-3.18, -1.83, 10.21], [-4.76, -0.92, 13.26], [-3.17, -1.83, 14.82], [-4.76, -0.92, 16.37], [-3.17, -1.83, 19.46], [-4.76, -0.92, 21.02], [-3.17, -1.83, 22.57], [-4.74, -0.94, 25.55], [-3.16, -1.85, 27.13], [-4.75, -0.93, 28.66], [-4.76, 0.92, 7.1], [-6.35, 1.83, 8.65], [-4.76, 0.92, 10.21], [-6.35, 1.83, 13.26], [-4.76, 0.92, 14.82], [-6.35, 1.83, 16.37], [-4.76, 0.92, 19.46], [-6.35, 1.83, 21.02], [-4.76, 0.92, 22.57], [-6.33, 1.82, 25.54], [-4.73, 0.89, 27.1], [-6.31, 1.83, 28.6], [-1.59, 0.92, 7.1], [-3.18, 1.83, 8.65], [-1.59, 0.92, 10.21], [-3.17, 1.83, 13.26], [-1.59, 0.92, 14.82], [-3.17, 1.83, 16.37], [-1.59, 0.92, 19.46], [-3.17, 1.83, 21.02], [-1.59, 0.92, 22.57], [-3.14, 1.84, 25.57], [-1.57, 0.91, 27.14], [-3.16, 1.79, 28.7], [-3.18, 3.67, 7.1], [-4.76, 4.58, 8.65], [-3.18, 3.67, 10.21], [-4.76, 4.58, 13.26], [-3.17, 3.67, 14.82], [-4.76, 4.58, 16.37], [-3.17, 3.67, 19.46], [-4.76, 4.58, 21.02], [-3.17, 3.67, 22.57], [-4.72, 4.57, 25.57], [-3.15, 3.65, 27.16], [-4.77, 4.56, 28.69], [-6.35, 3.67, 7.1], [-6.35, -3.67, 8.65], [-6.35, 3.67, 10.21], [-6.35, -3.67, 13.26], [-6.35, 3.67, 14.82], [-6.35, -3.67, 16.37], [-6.35, 3.67, 19.46], [-6.35, -3.67, 21.02], [-6.35, 3.67, 22.57], [-6.34, -3.67, 25.56], [-6.33, 3.67, 27.1], [-6.31, -3.67, 28.67], [-6.35, -1.83, 7.1], [-1.59, 4.58, 8.65], [-6.35, -1.83, 10.21], [-1.59, 4.58, 13.26], [-6.35, -1.83, 14.82], [-1.59, 4.58, 16.37], [-6.35, -1.83, 19.46], [-1.59, 4.58, 21.02], [-6.35, -1.83, 22.57], [-1.58, 4.57, 25.57], [-6.34, -1.84, 27.13], [-1.56, 4.62, 28.71], [-1.59, 6.42, 7.1], [-1.59, -0.92, 8.65], [-1.59, 6.42, 10.21], [-1.59, -0.92, 13.26], [-1.59, 6.42, 14.82], [-1.59, -0.92, 16.37], [-1.59, 6.42, 19.46], [-1.59, -0.92, 21.02], [-1.59, 6.42, 22.57], [-1.58, -0.91, 25.56], [-1.58, 6.41, 27.11], [-1.56, -0.92, 28.68], [-6.04, 4.26, 43.3], [-2.07, 2.89, 42.51], [-6.04, -2.15, 41.96], [-0.48, 1.06, 41.3], [-6.03, 4.27, 40.41], [-2.07, 2.89, 39.72], [-6.04, -2.15, 39.04], [-0.48, 1.06, 38.3], [-6.03, 4.27, 37.56], [-2.06, 2.9, 36.84], [-6.03, -2.14, 36.09], [-0.48, 1.07, 35.4], [-6.02, 4.28, 34.66], [-2.08, 2.89, 34.0], [-4.46, 2.41, 33.13], [-0.44, 1.03, 32.73], [-6.06, 4.3, 31.78], [-1.49, 2.75, 31.18], [-1.28, 5.18, 43.3], [-3.65, -1.69, 42.51], [-2.86, 7.02, 41.96], [-3.65, 4.72, 41.3], [-1.27, 5.18, 40.41], [-3.66, -1.69, 39.72], [-2.86, 7.02, 39.04], [-3.65, 4.73, 38.3], [-1.27, 5.19, 37.56], [-3.65, -1.69, 36.84], [-2.86, 7.01, 36.09], [-3.64, 4.72, 35.35], [-1.26, 5.18, 34.63], [-3.65, -1.69, 34.01], [-6.01, -2.05, 33.06], [-3.64, 4.63, 32.38], [-1.29, 5.18, 31.75], [-3.56, -1.65, 31.21], [-2.86, 0.6, 43.3], [-6.83, 1.97, 42.51], [-4.45, 2.43, 41.96], [-5.24, 0.14, 41.3], [-2.86, 0.6, 40.41], [-6.83, 1.98, 39.72], [-4.45, 2.44, 39.04], [-5.24, 0.15, 38.3], [-2.86, 0.6, 37.56], [-6.83, 1.98, 36.84], [-4.45, 2.44, 36.09], [-5.24, 0.15, 35.37], [-2.87, 0.6, 34.65], [-6.83, 1.98, 34.02], [-2.87, 6.96, 33.06], [-5.26, 0.25, 32.21], [-2.8, 0.65, 31.84], [-7.07, 2.04, 31.06]], "relaxed_positions_A": [[-3.18, -1.83, 7.1], [-4.76, -0.92, 8.65], [-3.18, -1.83, 10.21], [-4.76, -0.92, 13.26], [-3.17, -1.83, 14.82], [-4.76, -0.92, 16.37], [-3.17, -1.83, 19.46], [-4.76, -0.92, 21.02], [-3.17, -1.83, 22.57], [-4.77, -0.9, 25.69], [-3.18, -1.81, 27.26], [-4.77, -0.88, 28.8], [-4.76, 0.92, 7.1], [-6.35, 1.83, 8.65], [-4.76, 0.92, 10.21], [-6.35, 1.83, 13.26], [-4.76, 0.92, 14.82], [-6.35, 1.83, 16.37], [-4.76, 0.92, 19.46], [-6.35, 1.83, 21.02], [-4.76, 0.92, 22.57], [-6.36, 1.86, 25.67], [-4.76, 0.94, 27.22], [-6.35, 1.86, 28.76], [-1.59, 0.92, 7.1], [-3.18, 1.83, 8.65], [-1.59, 0.92, 10.21], [-3.17, 1.83, 13.26], [-1.59, 0.92, 14.82], [-3.17, 1.83, 16.37], [-1.59, 0.92, 19.46], [-3.17, 1.83, 21.02], [-1.59, 0.92, 22.57], [-3.17, 1.87, 25.69], [-1.59, 0.94, 27.25], [-3.19, 1.84, 28.81], [-3.18, 3.67, 7.1], [-4.76, 4.58, 8.65], [-3.18, 3.67, 10.21], [-4.76, 4.58, 13.26], [-3.17, 3.67, 14.82], [-4.76, 4.58, 16.37], [-3.17, 3.67, 19.46], [-4.76, 4.58, 21.02], [-3.17, 3.67, 22.57], [-4.76, 4.61, 25.7], [-3.18, 3.69, 27.27], [-4.78, 4.6, 28.82], [-6.35, 3.67, 7.1], [-6.35, -3.67, 8.65], [-6.35, 3.67, 10.21], [-6.35, -3.67, 13.26], [-6.35, 3.67, 14.82], [-6.35, -3.67, 16.37], [-6.35, 3.67, 19.46], [-6.35, -3.67, 21.02], [-6.35, 3.67, 22.57], [-6.36, -3.64, 25.69], [-6.35, 3.69, 27.24], [-6.35, -3.64, 28.81], [-6.35, -1.83, 7.1], [-1.59, 4.58, 8.65], [-6.35, -1.83, 10.21], [-1.59, 4.58, 13.26], [-6.35, -1.83, 14.82], [-1.59, 4.58, 16.37], [-6.35, -1.83, 19.46], [-1.59, 4.58, 21.02], [-6.35, -1.83, 22.57], [-1.6, 4.6, 25.7], [-6.36, -1.81, 27.26], [-1.58, 4.64, 28.82], [-1.59, 6.42, 7.1], [-1.59, -0.92, 8.65], [-1.59, 6.42, 10.21], [-1.59, -0.92, 13.26], [-1.59, 6.42, 14.82], [-1.59, -0.92, 16.37], [-1.59, 6.42, 19.46], [-1.59, -0.92, 21.02], [-1.59, 6.42, 22.57], [-1.6, -0.89, 25.69], [-1.59, 6.45, 27.24], [-1.59, -0.89, 28.82], [-6.03, 4.21, 43.82], [-2.06, 2.83, 43.03], [-6.03, -2.21, 42.48], [-0.47, 1.0, 41.82], [-6.02, 4.21, 40.93], [-2.06, 2.84, 40.24], [-6.03, -2.2, 39.56], [-0.47, 1.0, 38.82], [-6.02, 4.21, 38.08], [-2.05, 2.84, 37.36], [-6.02, -2.2, 36.55], [-0.47, 1.01, 35.89], [-6.01, 4.23, 35.17], [-2.07, 2.84, 34.54], [-4.45, 2.38, 33.66], [-0.44, 0.96, 33.07], [-6.03, 4.23, 32.38], [-1.73, 2.77, 31.66], [-1.27, 5.12, 43.82], [-3.64, -1.75, 43.03], [-2.85, 6.96, 42.48], [-3.64, 4.67, 41.82], [-1.26, 5.13, 40.93], [-3.64, -1.75, 40.24], [-2.85, 6.96, 39.56], [-3.64, 4.67, 38.82], [-1.26, 5.13, 38.08], [-3.64, -1.74, 37.36], [-2.85, 6.96, 36.55], [-3.64, 4.68, 35.89], [-1.26, 5.13, 35.14], [-3.65, -1.74, 34.52], [-6.03, -2.14, 33.51], [-3.6, 4.54, 32.74], [-1.26, 5.16, 32.3], [-3.56, -1.73, 31.69], [-2.85, 0.54, 43.82], [-6.82, 1.91, 43.03], [-4.44, 2.38, 42.48], [-5.23, 0.08, 41.82], [-2.85, 0.55, 40.93], [-6.82, 1.92, 40.24], [-4.44, 2.38, 39.56], [-5.23, 0.09, 38.82], [-2.85, 0.55, 38.08], [-6.82, 1.92, 37.36], [-4.43, 2.38, 36.55], [-5.23, 0.09, 35.89], [-2.85, 0.53, 35.17], [-6.81, 1.93, 34.55], [-2.86, 6.88, 33.53], [-5.24, 0.18, 32.74], [-2.82, 0.58, 32.4], [-6.93, 1.98, 31.58]], "largest_force_eV_per_A": 0.078}, "run_times": ["structure search with the learned potential PET-MAD and D3 (138 atoms): 157 s on 16 vCPUs (Intel Xeon).", "r²SCAN+rVV10 potentials and edges of a bulk crystal in our DFT code (6 atoms): 5 s on 16 vCPUs (Intel Xeon).", "HSE06 band edges of a bulk crystal in our DFT code (6 atoms): 6 s on 16 vCPUs (AMD EPYC).", "r²SCAN+rVV10 relaxation of a slab in our DFT code, 3 runs (54 to 138 atoms): 28 to 858 s each on 16 vCPUs (AMD EPYC, Intel Xeon).", "r²SCAN+rVV10 single point of a slab in our DFT code (138 atoms): 329 s on 60 vCPUs (Intel Xeon).", "r²SCAN+rVV10 single point of a slab in our DFT code, 2 runs (54 to 84 atoms): 94 to 117 s each on 16 vCPUs (AMD EPYC)."]}